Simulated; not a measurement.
{"series": "Paramagnetic pairs with N on a site of O in zircon, ZrSiO₄, at the charge 0", "what_changes": "its partner (a small v is a vacancy)", "about": "These values are gathered from the members' own records, and the series may have further members that aren't given here. A pair of members is compared in the methods that have both. The methods disagree on it if two put it in opposite orders, each by more than any stated margin, and it's otherwise too close to tell if one is within that margin. Signs are counted likewise. A percentage is null where the mean size is within the margin. Agreement between methods doesn't show that they're right.", "quantities": [{"quantity": "the principal hyperfine coupling of ¹⁷O, for the shell and along the axis where it's largest in HSE06, in MHz", "methods_and_checks": ["These are calculated by DFT in VASP, in HSE06, a dielectric-dependent PBE0, r²SCAN and PBEsol, all at HSE06's static structure, with no spin–orbit coupling. Even in the hybrids, a small isotropic part can be off by tens of per cent or more for that reason, as each record's tests on radicals show. Each cell has one k-point. For the same spin density a coupling goes as 1/S. Against measured couplings, HSE06's median error in size was 7% for nuclei other than transition-metal guests' own, which passed our check, and 39% for those, which missed it: d³ and d⁵ ions were too small, and the d⁷ and d⁸ ions of Co, Ni and Cu too large."], "members": [{"member": "La_Zr, S = 1", "note": "another state is close; a small coupling of Zr is rough", "HSE06": -20.8, "DD-PBE0": -20.6, "r²SCAN": -24.1, "PBEsol": -22.5}, {"member": "Y_Zr, S = 1", "note": "a small coupling of Zr is rough", "HSE06": -19.7, "DD-PBE0": -19.6, "r²SCAN": -23.0, "PBEsol": -21.5}, {"member": "v_O, S = 1/2", "note": "a small coupling of Zr is rough; never the lowest charge", "HSE06": -37.3, "DD-PBE0": -37.5, "r²SCAN": -40.1, "PBEsol": -33.0}], "agreement": {"margin": 1.0, "all methods": {"on_each_member's_sign": {"agree": 3, "disagree": 0}, "on_each_pair's_order": {"agree": 2, "disagree": 0, "too_close_to_tell": 1}}, "DD-PBE0 against HSE06": {"on_each_member's_sign": {"agree": 3, "disagree": 0}, "on_each_pair's_order": {"agree": 2, "disagree": 0, "too_close_to_tell": 1}, "mean_difference": 0.0333, "mean_absolute_difference_as_percent_of_the_mean_size": 0.6, "mean_absolute_difference_in_changes_between_members_as_percent_of_their_mean_size": 2.3}, "r²SCAN against HSE06": {"on_each_member's_sign": {"agree": 3, "disagree": 0}, "on_each_pair's_order": {"agree": 3, "disagree": 0}, "mean_difference": -3.13, "mean_absolute_difference_as_percent_of_the_mean_size": 12.1, "mean_absolute_difference_in_changes_between_members_as_percent_of_their_mean_size": 2.8}, "PBEsol against HSE06": {"on_each_member's_sign": {"agree": 3, "disagree": 0}, "on_each_pair's_order": {"agree": 2, "disagree": 0, "too_close_to_tell": 1}, "mean_difference": 0.267, "mean_absolute_difference_as_percent_of_the_mean_size": 10.0, "mean_absolute_difference_in_changes_between_members_as_percent_of_their_mean_size": 34.7}}}, {"quantity": "the principal hyperfine coupling of ²⁹Si, for the shell and along the axis where it's largest in HSE06, in MHz", "methods_and_checks": ["These are calculated by DFT in VASP, in HSE06, a dielectric-dependent PBE0, r²SCAN and PBEsol, all at HSE06's static structure, with no spin–orbit coupling. Even in the hybrids, a small isotropic part can be off by tens of per cent or more for that reason, as each record's tests on radicals show. Each cell has one k-point. For the same spin density a coupling goes as 1/S. Against measured couplings, HSE06's median error in size was 7% for nuclei other than transition-metal guests' own, which passed our check, and 39% for those, which missed it: d³ and d⁵ ions were too small, and the d⁷ and d⁸ ions of Co, Ni and Cu too large."], "members": [{"member": "La_Zr, S = 1", "note": "another state is close; a small coupling of Zr is rough", "HSE06": 24.9, "DD-PBE0": 24.9, "r²SCAN": 27.0, "PBEsol": 23.4}, {"member": "Y_Zr, S = 1", "note": "a small coupling of Zr is rough", "HSE06": 25.5, "DD-PBE0": 25.5, "r²SCAN": 27.7, "PBEsol": 24.2}, {"member": "v_O, S = 1/2", "note": "a small coupling of Zr is rough; never the lowest charge", "HSE06": -337.0, "DD-PBE0": -336.0, "r²SCAN": -365.0, "PBEsol": -310.0}], "agreement": {"margin": 1.0, "all methods": {"on_each_member's_sign": {"agree": 3, "disagree": 0}, "on_each_pair's_order": {"agree": 2, "disagree": 0, "too_close_to_tell": 1}}, "DD-PBE0 against HSE06": {"on_each_member's_sign": {"agree": 3, "disagree": 0}, "on_each_pair's_order": {"agree": 2, "disagree": 0, "too_close_to_tell": 1}, "mean_difference": 0.333, "mean_absolute_difference_as_percent_of_the_mean_size": 0.3, "mean_absolute_difference_in_changes_between_members_as_percent_of_their_mean_size": 0.3}, "r²SCAN against HSE06": {"on_each_member's_sign": {"agree": 3, "disagree": 0}, "on_each_pair's_order": {"agree": 2, "disagree": 0, "too_close_to_tell": 1}, "mean_difference": -7.9, "mean_absolute_difference_as_percent_of_the_mean_size": 8.3, "mean_absolute_difference_in_changes_between_members_as_percent_of_their_mean_size": 8.3}, "PBEsol against HSE06": {"on_each_member's_sign": {"agree": 3, "disagree": 0}, "on_each_pair's_order": {"agree": 2, "disagree": 0, "too_close_to_tell": 1}, "mean_difference": 8.07, "mean_absolute_difference_as_percent_of_the_mean_size": 7.7, "mean_absolute_difference_in_changes_between_members_as_percent_of_their_mean_size": 7.9}}}, {"quantity": "the principal hyperfine coupling of ⁹¹Zr, for the shell and along the axis where it's largest in HSE06, in MHz", "methods_and_checks": ["These are calculated by DFT in VASP, in HSE06, a dielectric-dependent PBE0, r²SCAN and PBEsol, all at HSE06's static structure, with no spin–orbit coupling. Even in the hybrids, a small isotropic part can be off by tens of per cent or more for that reason, as each record's tests on radicals show. Each cell has one k-point. For the same spin density a coupling goes as 1/S. Against measured couplings, HSE06's median error in size was 7% for nuclei other than transition-metal guests' own, which passed our check, and 39% for those, which missed it: d³ and d⁵ ions were too small, and the d⁷ and d⁸ ions of Co, Ni and Cu too large."], "members": [{"member": "La_Zr, S = 1", "note": "another state is close; a small coupling of Zr is rough", "HSE06": 11.1, "DD-PBE0": 10.7, "r²SCAN": 11.7, "PBEsol": 9.27}, {"member": "Y_Zr, S = 1", "note": "a small coupling of Zr is rough", "HSE06": 11.0, "DD-PBE0": 10.6, "r²SCAN": 11.6, "PBEsol": 9.03}, {"member": "v_O, S = 1/2", "note": "a small coupling of Zr is rough; never the lowest charge", "HSE06": -48.1, "DD-PBE0": -48.0, "r²SCAN": -45.6, "PBEsol": -50.1}], "agreement": {"margin": 1.0, "all methods": {"on_each_member's_sign": {"agree": 3, "disagree": 0}, "on_each_pair's_order": {"agree": 2, "disagree": 0, "too_close_to_tell": 1}}, "DD-PBE0 against HSE06": {"on_each_member's_sign": {"agree": 3, "disagree": 0}, "on_each_pair's_order": {"agree": 2, "disagree": 0, "too_close_to_tell": 1}, "mean_difference": -0.233, "mean_absolute_difference_as_percent_of_the_mean_size": 1.3, "mean_absolute_difference_in_changes_between_members_as_percent_of_their_mean_size": 0.8}, "r²SCAN against HSE06": {"on_each_member's_sign": {"agree": 3, "disagree": 0}, "on_each_pair's_order": {"agree": 2, "disagree": 0, "too_close_to_tell": 1}, "mean_difference": 1.23, "mean_absolute_difference_as_percent_of_the_mean_size": 5.3, "mean_absolute_difference_in_changes_between_members_as_percent_of_their_mean_size": 3.2}, "PBEsol against HSE06": {"on_each_member's_sign": {"agree": 3, "disagree": 0}, "on_each_pair's_order": {"agree": 2, "disagree": 0, "too_close_to_tell": 1}, "mean_difference": -1.93, "mean_absolute_difference_as_percent_of_the_mean_size": 8.3, "mean_absolute_difference_in_changes_between_members_as_percent_of_their_mean_size": 0.3}}}]}